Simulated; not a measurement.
{"series": "The midpoint of the slip by 1/2[1 -1 1] on (1 1 0) in bcc W(1−x)Re(x)", "what_changes": "the composition", "about": "These values are gathered from the members' own records, and the series may have further members that aren't given here. A pair of members is compared in the methods that have both. The methods disagree on it if two put it in opposite orders, each by more than any stated margin, and it's otherwise too close to tell if one is within that margin. Signs are counted likewise. A percentage is null where the mean size is within the margin. Agreement between methods doesn't show that they're right.", "quantities": [{"quantity": "the fault's energy, in mJ/m²", "methods_and_checks": ["r²SCAN relaxed a member in the DFT code, with plane waves and PAW, and any other functional is a single point on that structure, scaled to its own volume but for HSE06 and TASK. The energy of slip hasn't been checked against measurements."], "members": [{"member": "x = 0", "r2SCAN": 1951.0, "PBEsol": 1829.0, "RPBE": 1709.0}, {"member": "x = 0.083", "note": "Its 3 quasirandom cells span 1.3 mJ/m².", "r2SCAN": 1780.0, "PBEsol": 1660.0, "RPBE": 1547.0}, {"member": "x = 0.167", "note": "Its 3 quasirandom cells span 2.8 mJ/m².", "r2SCAN": 1624.0, "PBEsol": 1507.0, "RPBE": 1401.0}, {"member": "x = 0.25", "note": "Its 3 quasirandom cells span 7.2 mJ/m².", "r2SCAN": 1498.0, "PBEsol": 1384.0, "RPBE": 1283.0}], "agreement": {"margin": 3.0, "all methods": {"on_each_member's_sign": {"agree": 4, "disagree": 0}, "on_each_pair's_order": {"agree": 6, "disagree": 0}}, "PBEsol against r2SCAN": {"on_each_member's_sign": {"agree": 4, "disagree": 0}, "on_each_pair's_order": {"agree": 6, "disagree": 0}, "mean_difference": -118.0, "mean_absolute_difference_as_percent_of_the_mean_size": 6.9, "mean_absolute_difference_in_changes_between_members_as_percent_of_their_mean_size": 1.8}, "RPBE against r2SCAN": {"on_each_member's_sign": {"agree": 4, "disagree": 0}, "on_each_pair's_order": {"agree": 6, "disagree": 0}, "mean_difference": -228.0, "mean_absolute_difference_as_percent_of_the_mean_size": 13.3, "mean_absolute_difference_in_changes_between_members_as_percent_of_their_mean_size": 6.0}}}]}